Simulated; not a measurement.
{"material": "R-3m NaScO₂(10-14) on Pm-3m LaAlO₃(110)", "family": "junctions of semiconductors and insulators", "design": {"substrate": "LaAlO3 Pm-3m", "film": "NaScO2", "fit": 1}, "method": "One abrupt interface between two stoichiometric slabs in vacuum, at 0 K, with the film strained to the substrate. Indices are on the axes of each space group's standard setting. Each crystal was relaxed beforehand in r²SCAN+rVV10 in VASP. The learned potential PET-MAD ranked its faces and endings, and with D3 chose the arrangement, and but for magnetic metals and some other magnets set the film's thinning and inner displacements and each slab's far face, which DFT holds as they are. r²SCAN+rVV10 in our DFT code (PAW, 480 eV, dipole correction) relaxed up to 6 Å on each side of the interface, and the same atoms of each slab alone, for up to three pairs of endings. The values are those of the pair with the highest work of separation less the cost of its two cuts, which is the potential's less what the bare slabs gain in DFT. Band edges are those of the unstrained bulk crystals in HSE06, plus any spin–orbit shift from r²SCAN in VASP, lined up by the atoms' potentials in each slab's middle, and followed to the interface along any field there.", "check_against_measurements": {"summary": "The valence offsets were compared with published measurements on 103 pairs, whatever face was measured, and the conduction offsets on 40, many of them derived from measured gaps. They were 0.91 and 0.93 eV off (root mean square). Half of the valence offsets were within 0.38 eV, but 19 missed by over 1 eV, and the worst by 3.9 eV. Sorted afterwards, those with a face that is said to be made neutral by a partly filled plane, or with a warning of a field, did no better than predicting no change, and those with a gap of over 6 eV were about 1.2 eV off. The work and the dipole are unchecked. About a fifth of the library was added after this comparison: most of its magnets, ordered alloys and semimetals, every crystal of over 24 atoms, and those with Pr, Nd or a noble gas.", "properties": {"valence offset": {"bar": "missed, with a mean error in a change of 0.92 eV, against a bar of 0.35 and 1.76 for predicting no change", "least_change_taken_as_resolved": "0.95 eV"}, "conduction offset": {"bar": "missed, with a mean error in a change of 0.70 eV, against a bar of 0.35 and 1.42 for predicting no change", "least_change_taken_as_resolved": "0.95 eV"}}}, "known_limit": "Our DFT code often warns that a k-mesh, which is shifted off Γ, lacks the crystal's symmetry. For 107 bulk crystals with that warning, the HSE06 gaps were within 0.1 eV of VASP's. Its effect on the slabs is untested.", "warnings": ["Nothing tests how far the two crystals would react in time, or whether this interface could be grown. Other faces, endings or oxygen contents can give very different values."], "caution": "Some of these results are doubtful; see the notes after them.", "substrate": {"formula": "LaAlO3", "space_group": "Pm-3m", "lattice_lengths_A": [3.775, 3.775, 3.775], "face": "(110)", "cells_in_the_ending": 1, "outer_planes_before_relaxing": "O, LaAlO at 1.3 Å, O₂ at 2.7 Å (the cut goes through a plane of O₂, and leaves it partly filled, with O)", "on_the_relaxed_bare_face": "each element's outermost atom lies at a depth of 0.0 Å for O, 0.9 Å for La and 1.1 Å for Al", "hse06_gap_eV": 4.87, "r2scan_rvv10_gap_without_spin_orbit_coupling_eV": 4.0, "spin_orbit_coupling_included": true, "bare_ionisation_energy_eV": 7.39, "bare_electron_affinity_eV": 2.53}, "film": {"formula": "NaScO2", "space_group": "R-3m", "lattice_lengths_A": [3.155, 3.155, 16.061], "face": "(10-14)", "cells_in_the_ending": 1, "outer_planes_before_relaxing": "NaScO₂, NaScO₂ at 2.4 Å", "on_the_relaxed_bare_face": "each element's outermost atom lies at a depth of 0.0 Å for Na, 0.0 Å for O and 0.2 Å for Sc", "note": "The lattice lengths are the unstrained crystal's, and the bare levels the strained film's.", "hse06_gap_eV": 5.79, "r2scan_rvv10_gap_without_spin_orbit_coupling_eV": 4.54, "spin_orbit_coupling_included": false, "bare_ionisation_energy_eV": 5.96, "bare_electron_affinity_eV": 0.18}, "fit": "3 cells of NaScO₂(10-14) on 3 of LaAlO₃(110), with [20-2-1] along [1-11], in 60.5 Å² and 201 atoms; the film is strained by +1.0% and −2.3% in the plane and +0.5% along its normal", "values": {"valence_offset_eV": 0.32, "conduction_offset_eV": 1.23, "work_of_separation_J_per_m2": 1.2, "shortest_distance_across_A": 1.79, "interface_dipole_eV": -1.11, "alignment": "staggered (type II), with the lower conduction edge in LaAlO₃ and the higher valence edge in NaScO₂"}, "standard_errors": {}, "definitions": {"valence_offset_eV": "The film's valence edge less the substrate's.", "conduction_offset_eV": "The film's conduction edge less the substrate's.", "work_of_separation_J_per_m2": "The energy to part the interface into two relaxed slabs, with the film still strained.", "shortest_distance_across_A": "The shortest distance between an atom of the substrate and one of the film.", "interface_dipole_eV": "How far joining raises the film's levels against the substrate's, from where a common vacuum level puts them."}, "search": ["the learned potential PET-MAD, with D3's dispersion, relaxed 32 placings, and has a work of separation of 1.39 J/m² for this one", "LaAlO₃ ends, before relaxing and in one cell of its face, in O, LaAlO at 1.3 Å, O₂ at 2.7 Å (the cut goes through a plane of O₂, and leaves it partly filled, with O)", "NaScO₂ ends, before relaxing and in one cell of its face, in NaScO₂, NaScO₂ at 2.4 Å"], "other_endings": [], "bonding": "shortest distance across 1.79 Å (O–Al, the film's atom first); contacts within 1.17 times their covalent radii and 0.7 Å of both atoms' shortest: O–Al 1.7 per nm² at 1.79 Å, Sc–O 5.0 per nm² at 2.04–2.28 Å, Na–O 5.0 per nm² at 2.18–2.66 Å, O–La 5.0 per nm² at 2.84–2.92 Å, Na–Al 1.7 per nm² at 3.11 Å, Na–La 1.7 per nm² at 3.35 Å", "structure": {"cell_A": [[3.775, 5.338, 0.0], [-7.55, 5.338, 0.0], [0.0, 0.0, 50.4]], "symbols": "O La Al O O O La Al O O O La Al O O O La Al O O O La Al O O O La Al O O O La Al O O O La Al O O O La Al O O O La Al O O O La Al O O O La Al O O O La Al O O O La Al O O O La Al O O O La Al O O O La Al O O O La Al O O O La Al O O O La Al O O O La Al O O O Na Sc O O Na Sc O O Na Sc O O Na Sc O O Na Sc O O Na Sc O O Na Sc O O Na Sc O O Na Sc O O Na Sc O O Na Sc O O Na Sc O O Na Sc O O Na Sc O O Na Sc O O Na Sc O O Na Sc O O Na Sc O O Na Sc O O Na Sc O O Na Sc O O Na Sc O O Na Sc O O Na Sc O", "substrate_atoms": 105, "positions_from_the_learned_potential_A": [[-5.66, 4.32, 7.22], [-3.77, 10.61, 8.19], [-1.89, 8.16, 8.3], [-3.77, 7.87, 8.12], [-1.89, 6.62, 9.43], [-1.89, 9.23, 9.75], [-3.78, 7.99, 10.93], [-5.66, 5.34, 10.91], [0.0, 0.02, 10.91], [-5.66, 4.06, 12.32], [-1.89, 6.72, 12.2], [-3.77, 5.34, 13.58], [-1.89, 8.01, 13.58], [-3.77, 8.01, 13.58], [-1.89, 6.67, 14.92], [-5.66, 4.0, 14.92], [-3.77, 8.01, 16.25], [-1.89, 5.34, 16.25], [-3.77, 5.34, 16.25], [-1.89, 9.34, 17.59], [-1.89, 6.67, 17.59], [-3.77, 5.34, 18.92], [-1.89, 8.01, 18.92], [-3.77, 8.01, 18.92], [-1.94, 6.7, 20.29], [-5.63, 4.02, 20.24], [-3.78, 7.98, 21.57], [-1.86, 5.35, 21.59], [-3.77, 5.29, 21.7], [-2.05, 9.2, 22.86], [-1.92, 6.69, 23.04], [-3.67, 5.48, 24.41], [-1.67, 8.18, 24.38], [-4.14, 7.84, 24.77], [-5.55, 4.41, 25.31], [1.89, 4.32, 7.22], [0.0, 5.28, 8.19], [1.89, 2.82, 8.3], [0.0, 2.53, 8.12], [-5.66, 6.62, 9.43], [1.89, 3.9, 9.75], [-0.0, 2.65, 10.93], [1.89, 5.34, 10.91], [0.0, 5.36, 10.91], [1.89, 4.06, 12.32], [-5.66, 6.72, 12.2], [0.0, 0.0, 13.58], [1.89, 2.67, 13.58], [0.0, 2.67, 13.58], [-5.66, 6.67, 14.92], [1.89, 4.0, 14.92], [0.0, 2.67, 16.25], [-5.66, 5.34, 16.25], [0.0, 0.0, 16.25], [1.89, 4.0, 17.59], [-5.66, 6.67, 17.59], [0.0, 0.0, 18.92], [-5.66, 8.01, 18.92], [0.0, 2.67, 18.92], [-5.64, 6.68, 20.3], [1.86, 4.04, 20.2], [0.02, 2.61, 21.5], [-5.69, 5.31, 21.66], [-3.79, 10.65, 21.54], [1.82, 3.87, 22.78], [-5.73, 6.6, 23.04], [-3.84, 10.45, 24.4], [1.67, 2.72, 24.24], [-0.08, 2.24, 24.63], [1.57, 4.25, 25.23], [-1.89, 4.32, 7.22], [-3.77, 5.28, 8.19], [-1.89, 2.82, 8.3], [0.0, 7.87, 8.12], [1.89, 6.62, 9.43], [-1.89, 3.9, 9.75], [-0.0, 7.99, 10.93], [-1.89, 5.34, 10.91], [-3.77, 5.36, 10.91], [-1.89, 4.06, 12.32], [-1.89, 1.38, 12.2], [0.0, 5.34, 13.58], [-1.89, 2.67, 13.58], [-3.77, 2.67, 13.58], [-1.89, 1.33, 14.92], [-1.89, 4.0, 14.92], [-0.0, 8.01, 16.25], [1.89, 5.34, 16.25], [0.0, 5.34, 16.25], [-1.89, 4.0, 17.59], [-1.89, 1.33, 17.59], [0.0, 5.34, 18.92], [-1.89, 2.67, 18.92], [-0.0, 8.01, 18.92], [-1.86, 1.38, 20.28], [-1.89, 4.06, 20.21], [-3.77, 2.7, 21.57], [1.89, 5.33, 21.59], [0.02, 5.47, 21.55], [-1.64, 3.93, 22.76], [1.94, 6.62, 23.02], [-0.0, 5.54, 24.22], [-1.76, 2.85, 24.16], [-3.61, 2.73, 24.19], [-1.8, 4.31, 25.3], [1.85, 4.89, 43.14], [-5.51, 7.83, 43.18], [-3.69, 10.42, 42.94], [-5.34, 5.4, 42.92], [-7.35, 5.23, 40.91], [1.65, 4.62, 40.78], [-0.21, 1.99, 40.82], [-5.69, 7.59, 40.67], [-0.16, 2.05, 38.67], [-3.74, 10.35, 38.54], [-5.62, 7.68, 38.54], [-3.54, 7.97, 38.42], [-5.56, 7.76, 36.4], [-0.32, 1.83, 36.27], [1.56, 4.5, 36.27], [-3.9, 10.13, 36.15], [1.63, 4.58, 34.13], [-5.72, 7.54, 34.01], [-3.83, 10.21, 34.01], [-5.52, 5.17, 33.88], [-3.76, 10.3, 31.86], [1.48, 4.37, 31.75], [-0.42, 1.68, 31.74], [-5.86, 7.32, 31.62], [-0.32, 1.78, 29.64], [-3.92, 10.08, 29.48], [-5.78, 7.45, 29.48], [-3.67, 7.69, 29.22], [-5.72, 7.52, 27.36], [-5.67, 5.23, 27.33], [1.4, 4.3, 27.26], [-4.04, 9.84, 27.11], [-0.67, 6.67, 43.14], [-0.48, 4.27, 43.18], [1.35, 6.86, 42.94], [-0.31, 1.84, 42.92], [-2.32, 1.67, 40.91], [-0.87, 6.4, 40.78], [-2.72, 3.77, 40.82], [-0.65, 4.03, 40.67], [-2.68, 3.83, 38.67], [1.3, 6.79, 38.54], [-0.59, 4.12, 38.54], [1.5, 4.41, 38.42], [-0.52, 4.2, 36.4], [-2.84, 3.61, 36.27], [-0.95, 6.28, 36.27], [1.13, 6.57, 36.15], [-0.88, 6.36, 34.13], [-0.68, 3.98, 34.01], [1.2, 6.65, 34.01], [-0.49, 1.61, 33.88], [1.27, 6.74, 31.86], [-1.05, 6.13, 31.74], [-2.94, 3.47, 31.74], [-0.85, 3.76, 31.65], [-2.9, 3.53, 29.62], [1.07, 6.53, 29.42], [-0.77, 3.82, 29.53], [1.35, 4.16, 29.42], [-0.62, 3.79, 27.54], [-0.48, 1.64, 27.13], [-1.33, 5.6, 27.11], [0.69, 6.21, 26.93], [-3.19, 8.45, 43.14], [-3.0, 6.05, 43.18], [-1.17, 8.64, 42.94], [-2.83, 3.62, 42.92], [-4.83, 3.45, 40.91], [-3.38, 8.17, 40.78], [-5.24, 5.55, 40.82], [-3.17, 5.81, 40.67], [-5.19, 5.61, 38.67], [-1.22, 8.57, 38.54], [-3.11, 5.9, 38.54], [-1.02, 6.19, 38.42], [-3.04, 5.98, 36.4], [-5.36, 5.39, 36.27], [-3.47, 8.06, 36.27], [-1.38, 8.35, 36.15], [-3.4, 8.14, 34.13], [-3.2, 5.76, 34.01], [-1.31, 8.43, 34.01], [-3.0, 3.39, 33.88], [-1.25, 8.52, 31.86], [-3.56, 7.92, 31.74], [-5.45, 5.26, 31.74], [-3.36, 5.54, 31.6], [-5.41, 5.35, 29.63], [-1.42, 8.25, 29.59], [-3.34, 5.61, 29.43], [-1.27, 5.9, 29.23], [-3.43, 5.62, 27.34], [-3.19, 3.16, 26.92], [-3.78, 7.78, 27.0], [-1.86, 7.09, 25.79]], "relaxed_positions_A": [[-5.66, 4.32, 7.22], [-3.77, 10.61, 8.19], [-1.89, 8.16, 8.3], [-3.77, 7.87, 8.12], [-1.89, 6.62, 9.43], [-1.89, 9.23, 9.75], [-3.78, 7.99, 10.93], [-5.66, 5.34, 10.91], [0.0, 0.02, 10.91], [-5.66, 4.06, 12.32], [-1.89, 6.72, 12.2], [-3.77, 5.34, 13.58], [-1.89, 8.01, 13.58], [-3.77, 8.01, 13.58], [-1.89, 6.67, 14.92], [-5.66, 4.0, 14.92], [-3.77, 8.01, 16.25], [-1.89, 5.34, 16.25], [-3.77, 5.34, 16.25], [-1.89, 9.34, 17.59], [-1.89, 6.67, 17.59], [-3.77, 5.34, 18.92], [-1.89, 8.01, 18.92], [-3.77, 8.01, 18.92], [-1.94, 6.71, 20.3], [-5.63, 4.03, 20.25], [-3.77, 7.98, 21.59], [-1.87, 5.36, 21.6], [-3.77, 5.29, 21.71], [-2.05, 9.2, 22.88], [-1.92, 6.69, 23.05], [-3.67, 5.48, 24.45], [-1.67, 8.18, 24.4], [-4.14, 7.85, 24.78], [-5.56, 4.41, 25.34], [1.89, 4.32, 7.22], [0.0, 5.28, 8.19], [1.89, 2.82, 8.3], [0.0, 2.53, 8.12], [-5.66, 6.62, 9.43], [1.89, 3.9, 9.75], [-0.0, 2.65, 10.93], [1.89, 5.34, 10.91], [0.0, 5.36, 10.91], [1.89, 4.06, 12.32], [-5.66, 6.72, 12.2], [0.0, 0.0, 13.58], [1.89, 2.67, 13.58], [0.0, 2.67, 13.58], [-5.66, 6.67, 14.92], [1.89, 4.0, 14.92], [0.0, 2.67, 16.25], [-5.66, 5.34, 16.25], [0.0, 0.0, 16.25], [1.89, 4.0, 17.59], [-5.66, 6.67, 17.59], [0.0, 0.0, 18.92], [-5.66, 8.01, 18.92], [0.0, 2.67, 18.92], [-5.64, 6.68, 20.3], [1.86, 4.05, 20.2], [0.02, 2.61, 21.52], [-5.68, 5.31, 21.67], [-3.79, 10.65, 21.56], [1.82, 3.87, 22.79], [-5.72, 6.61, 23.06], [-3.82, 10.47, 24.4], [1.68, 2.73, 24.25], [-0.07, 2.25, 24.62], [1.57, 4.25, 25.24], [-1.89, 4.32, 7.22], [-3.77, 5.28, 8.19], [-1.89, 2.82, 8.3], [0.0, 7.87, 8.12], [1.89, 6.62, 9.43], [-1.89, 3.9, 9.75], [-0.0, 7.99, 10.93], [-1.89, 5.34, 10.91], [-3.77, 5.36, 10.91], [-1.89, 4.06, 12.32], [-1.89, 1.38, 12.2], [0.0, 5.34, 13.58], [-1.89, 2.67, 13.58], [-3.77, 2.67, 13.58], [-1.89, 1.33, 14.92], [-1.89, 4.0, 14.92], [0.0, 8.01, 16.25], [1.89, 5.34, 16.25], [0.0, 5.34, 16.25], [-1.89, 4.0, 17.59], [-1.89, 1.33, 17.59], [0.0, 5.34, 18.92], [-1.89, 2.67, 18.92], [0.0, 8.01, 18.92], [-1.86, 1.38, 20.29], [-1.9, 4.06, 20.2], [-3.77, 2.71, 21.58], [1.88, 5.34, 21.59], [0.01, 5.47, 21.55], [-1.64, 3.93, 22.77], [1.93, 6.62, 23.04], [0.0, 5.55, 24.24], [-1.76, 2.86, 24.18], [-3.62, 2.74, 24.21], [-1.79, 4.31, 25.32], [1.85, 4.9, 43.19], [-5.5, 7.83, 43.23], [-3.68, 10.42, 43.0], [-5.33, 5.41, 42.97], [-7.34, 5.24, 40.96], [1.66, 4.62, 40.84], [-0.2, 1.99, 40.87], [-5.68, 7.59, 40.72], [-0.15, 2.05, 38.72], [-3.73, 10.35, 38.6], [-5.61, 7.69, 38.6], [-3.53, 7.98, 38.47], [-5.55, 7.77, 36.45], [-0.31, 1.83, 36.33], [1.57, 4.5, 36.33], [-3.89, 10.14, 36.2], [1.64, 4.59, 34.18], [-5.71, 7.55, 34.06], [-3.82, 10.22, 34.06], [-5.51, 5.17, 33.93], [-3.76, 10.3, 31.92], [1.48, 4.37, 31.8], [-0.41, 1.69, 31.78], [-5.85, 7.32, 31.65], [-0.32, 1.77, 29.67], [-3.92, 10.07, 29.52], [-5.78, 7.44, 29.51], [-3.67, 7.69, 29.24], [-5.72, 7.51, 27.37], [-5.67, 5.21, 27.37], [1.41, 4.28, 27.27], [-4.05, 9.83, 27.16], [-0.66, 6.68, 43.19], [-0.47, 4.28, 43.23], [1.35, 6.86, 43.0], [-0.3, 1.85, 42.97], [-2.31, 1.68, 40.96], [-0.86, 6.4, 40.84], [-2.72, 3.77, 40.87], [-0.64, 4.03, 40.72], [-2.67, 3.83, 38.72], [1.31, 6.8, 38.6], [-0.58, 4.13, 38.6], [1.5, 4.42, 38.47], [-0.51, 4.21, 36.45], [-2.83, 3.61, 36.33], [-0.94, 6.28, 36.33], [1.14, 6.58, 36.2], [-0.88, 6.37, 34.18], [-0.68, 3.99, 34.06], [1.21, 6.66, 34.06], [-0.48, 1.62, 33.93], [1.28, 6.75, 31.92], [-1.05, 6.13, 31.79], [-2.93, 3.48, 31.79], [-0.84, 3.76, 31.69], [-2.9, 3.53, 29.65], [1.07, 6.53, 29.45], [-0.77, 3.82, 29.56], [1.34, 4.15, 29.44], [-0.63, 3.78, 27.57], [-0.48, 1.62, 27.18], [-1.33, 5.6, 27.14], [0.68, 6.2, 26.94], [-3.18, 8.46, 43.19], [-2.99, 6.06, 43.23], [-1.16, 8.64, 43.0], [-2.82, 3.63, 42.97], [-4.83, 3.46, 40.96], [-3.38, 8.18, 40.84], [-5.23, 5.55, 40.87], [-3.16, 5.81, 40.72], [-5.18, 5.61, 38.72], [-1.21, 8.57, 38.6], [-3.1, 5.91, 38.6], [-1.01, 6.2, 38.47], [-3.03, 5.99, 36.45], [-5.35, 5.39, 36.33], [-3.46, 8.06, 36.33], [-1.38, 8.36, 36.2], [-3.39, 8.15, 34.18], [-3.19, 5.77, 34.06], [-1.31, 8.44, 34.06], [-3.0, 3.4, 33.93], [-1.24, 8.52, 31.92], [-3.56, 7.92, 31.79], [-5.44, 5.27, 31.79], [-3.36, 5.54, 31.63], [-5.41, 5.34, 29.66], [-1.42, 8.25, 29.62], [-3.34, 5.6, 29.46], [-1.27, 5.89, 29.26], [-3.43, 5.62, 27.36], [-3.15, 3.17, 26.95], [-3.77, 7.77, 27.03], [-1.86, 7.09, 25.81]], "largest_force_eV_per_A": 0.024}, "notes_on_the_results": {"warnings": ["LaAlO₃'s bare levels, and so the dipole, are those of its partly filled plane, and may be far from a real surface's. So may the line-up, where the crystals hardly bond.", "The joined cell has rearranged, moving an atom of O in NaScO₂ by 1.7 Å, and another search could end elsewhere.", "The crystals have begun to react or mix, and the values include that. These atoms have lost at least half of their shortest bonds to their own crystal, and are bonded to the other: 1 O of LaAlO₃ (from Al to Sc) and 1 O of NaScO₂ (from Na to Al)."]}, "run_times": ["structure search with the learned potential PET-MAD and D3 (201 atoms): 618 s on 16 vCPUs (AMD EPYC).", "r²SCAN+rVV10 potentials and edges of a bulk crystal in our DFT code, 2 runs (4 to 5 atoms): 4 s each on 16 vCPUs (AMD EPYC).", "HSE06 band edges of a bulk crystal in our DFT code, 2 runs (4 to 5 atoms): 5 to 6 s each on 16 vCPUs (AMD EPYC).", "r²SCAN+rVV10 relaxation of a slab in our DFT code, 3 runs (96 to 201 atoms): 122 to 1,187 s each on 16 vCPUs (AMD EPYC, Intel Xeon).", "r²SCAN+rVV10 single point of a slab in our DFT code, 3 runs (96 to 201 atoms): 40 to 243 s each on 16 vCPUs (AMD EPYC, Intel Xeon)."]}